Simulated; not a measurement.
{"formula": "YNiCu4", "space_group": "P-6m2", "property": "plasma frequency and Fermi velocity", "method": {"name": "r²SCAN", "program": "The DFT code and BoltzTraP2 26.3.1", "known_error": "In our tests on 28 metals, its plasma frequencies missed the measured ones by 13% in the median and were mostly too high, most of all in the magnets Fe and FeSn, at 1.7 and 2.6 times the measured."}, "notes": ["BoltzTraP2 interpolated the bands from 1190 irreducible k-points. The sums over the Fermi surface are at 300 K, without spin–orbit coupling. The plasma frequency is Drude's, unscreened. All electrons are taken to have one mean free path λ, which isn't calculated. Correlations that make electrons heavier are left out."], "values": {"plasma_frequency_eV": 4.68, "rms_fermi_velocity_1e5_m_per_s": 4.71, "resistivity_times_mean_free_path_1e-16_ohm_m2": 11.8, "lowest_plasma_frequency_eV": 3.94, "highest_plasma_frequency_eV": 5.87, "resistivity_times_mean_free_path_along_best_axis_1e-16_ohm_m2": 8.35, "resistivity_times_mean_free_path_along_worst_axis_1e-16_ohm_m2": 14.9}, "structure": {"cell": {"a": 4.948, "c": 4.016}, "sites": [["Y", "1a", 0, 0, 0], ["Ni", "1c", "1/3", "2/3", 0], ["Cu", "1e", "2/3", "1/3", 0], ["Cu", "3k", 0.4991, 0.5009, 0.5]], "relaxed_in": "r²SCAN", "starting_structure": "a guess, made by putting other elements into another crystal's structure, and relaxing or resizing it with learned potentials"}, "ground_state": {"method": "r²SCAN", "program": "dft", "energy_above_hull_meV_per_atom": 0, "magnetic_order": "none"}, "notes_on_the_results": {"notes": ["The plasma frequency is 3.94 eV in the ab plane and 5.87 along c, with a root mean square of 4.68. On their own k-mesh, these sums have 0.53 states per eV and atom at the Fermi level.", "The resistivity times λ is 14.9 × 10⁻¹⁶ Ω m² in the ab plane and 8.35 along c, with a harmonic mean of 11.8."]}, "run_times": {"this_property": ["r²SCAN single point with band energies, 5 runs (6 atoms, 640 k-points): from 21 s (bands at 98 k-points) to 35 s (bands at 320 k-points) on 4 vCPUs (AMD EPYC), summing to 2.4 min.", "r²SCAN single point with band energies, 2 runs (6 atoms, 640 k-points): 11 s (bands at 480 k-points) and 29 s (bands at 1,190 k-points) on 16 vCPUs (AMD EPYC).", "BoltzTraP2, band interpolation and Boltzmann transport, 4 runs (6 atoms, 6 bands): from 11 s (189 irreducible k-points) to 24 s (1,190 irreducible k-points) on 4 vCPUs (AMD EPYC), summing to 61 s.", "Together these used 24 vCPU-minutes."]}}